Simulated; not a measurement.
{"film": "amorphous In–Ga–Zn oxide (In:Ga:Zn = 2:1:2)", "defect": "an added N₂ molecule", "series": "N₂ molecules in amorphous In–Ga–Zn oxide (In:Ga:Zn = 2:1:2), from site to site", "method": "Plane-wave PAW DFT in our DFT code, at the one k-point (¼, ¼, ¼) and at the film's own fixed lattice. r²SCAN found the structures, with the middle of a smooth cutoff at 330 eV in the searches and then at 540 eV. HSE06, DD-PBE0 and HISS are single points at those structures, at 510 eV. DD-PBE0 has 1/ε∞ = 0.265 of exact exchange, by the film's calculated ε∞, and HISS is a double range-separated hybrid. An even number of electrons was relaxed without spin, and then tested for a lower magnetic state in r²SCAN, but not in the hybrids. \"HSE06, relaxed\" is no single point, but has each structure converged again in HSE06. At each charge DFT relaxed starting structures about the site. Where a first round of those gave a form of the wanted sort, with an even number of electrons, a learned potential proposed more. The lowest form of that sort was taken, which needn't be the lowest in the cell. Where hops were searched, it then settled, step by step, into any lower minimum that it reaches with its charge kept, either over less than 0.2 eV or, if that minimum is no hop away, by a way no higher than its lowest hop. The film wasn't annealed about it. Only whole, neutral N₂ was searched. The first starts lay within about 3.5 Å of the chosen O, and were followed wherever they relaxed to. No dispersion correction was added, which would lower a molecule's energy in the film. Its turning and rattling are treated as harmonic vibrations, which is crude in a wide void. A hop moves the defect by over 1.5 Å, or changes which anions are bonded to each other. It keeps its charge all the way, and in r²SCAN has a barrier back of at least 0.15 eV. Ways on which the charge leaves for a band weren't aimed at, and don't count. A hop may only cross the void that it's in, and leaving that can take several times as much, so the lowest doesn't show how mobile it is. It starts beside its cell's widest void, so the barriers to leaving that are probably higher than those between narrower places. A hop's barrier is r²SCAN's highest saddle over the start, with no zero-point energy or correction for images. Where it has several, those within 0.1 eV of that one were tested too, and some lower ones, as where its prefactor is large. Its rate adds the waiting time over any of them that lengthens the wait by a quarter or more in some method. An untested one may still be the slowest. A rate is along that one way, and counts no time in any minimum but the start. A hop's end may fall further. A single hop may be undone, so these aren't the activation energies of diffusion. Climbing-image nudged elastic bands (NEBs) ran towards the likeliest neighbouring minima. A saddle was sought at each hump, and any that converged was relaxed down both sides, until saddles, or NEBs with no hump, joined the two ends, or a few rounds had run. The lowest hops found are given, with each sort of end in turn. Rates are from harmonic transition-state theory with quantum modes and no thermal expansion, times Skodje and Truhlar's tunnelling factor for a parabolic barrier. A prefactor is one saddle's rate divided by exp(−barrier/kT), so it includes the zero-point energy, which the barrier leaves out. Every method's rate has r²SCAN's prefactor, in which any other mode within 15 cm⁻¹ of zero counts as 15. The modes are the whole cell's, at the lower cutoff. Structures and charges are r²SCAN's. A way that was still unjoined after a few rounds of NEBs was dropped, unless those put it under every joined hop, in which case more were run. In, Ga and Zn count as bonded to O, F or N within 2.65, 2.35 and 2.5 Å, and to Cl within 0.35 more. Two anions are bonded within 2.1 Å, or 2.3 with Cl. A metal's count of O leaves out an added O₂. Its bond to O is broken or made if it passes that length by 0.15 Å on both sides.", "film's_making": "The film is modelled by 7 cubic, periodic and stoichiometric cells of 161 atoms, with no surface and no hydrogen of their own. A learned potential cooled each from a melt, at 10 K/ps from 1,900 to 700 K, at no pressure. 1 more of this film's cells was dropped for beginning to crystallise. r²SCAN relaxed the cells to zero pressure, though a cube keeps a shear stress of about 1 GPa, and aged them: it put a vacancy (neutral, and +2) or a proton at each O, or a hydride beside each metal atom, relaxed, undid that and relaxed again, and kept any form that was over 0.04 eV lower with no O–O or metal–metal bond. A wider search can still find lower ones. A sputtered or ALD film isn't made so, and its structure may differ.", "known_errors": "At 14 sites of seven such defects in two compositions, r²SCAN's search was repeated with about twice the starts and paths. Two, of F and Cl in an O's place, found lower starts and hadn't ended. Of the others' 14 lowest barriers, eight stayed within 0.05 eV, and six fell, by 3 to 23%, so a lower hop is often missed. Converged again in cells four times as large, in r²SCAN at the lower cutoff, 13 barriers moved by 0.06 eV (root mean square; 4% of their mean), and one of them by about 20%. Another, which moves 26 atoms, didn't converge there. At the same structures, 94 r²SCAN barriers, none of them O₂'s, differed in VASP by 0.05 eV (root mean square; 4% of their mean), and the oxide ion's by 9%. Against the RPA at the same structures, 131 barriers of F, Cl, N₂ and the oxide ion differed by 8% in r²SCAN, 4% in HSE06, 5% in DD-PBE0 and 14% in HISS (root mean squares, over their mean of 1.3 eV). These defects' prefactors weren't tested, and nor was the harmonic approximation.", "lab_check": "We know of no measured barrier or rate that is surely this defect's, so these values are unchecked.", "cell": {"atoms": "In28 Ga14 Zn28 O91", "side_Å": 12.72, "film's_density_g/cm³": 6.03}, "site": "cell 4, site 116, an O that was chosen beside its cell's widest void", "charges": [{"charge": "0", "start": {"it_is": "an N₂ molecule", "bonds": ["N–N at 1.097 Å"], "its_anions": [{"atom": "N", "its_metals_(and_how_many_O_each_has)": "none", "Bader_charge_e": -0.04}, {"atom": "N", "its_metals_(and_how_many_O_each_has)": "Zn at 2.41 Å (4 O)", "Bader_charge_e": -0.07}]}, "search": "12 relaxations at neighbouring places, 15 NEBs and 10 saddles, some of which may be the same", "hops": [{"hop": "N₂ moves to another place", "its_move_Å": 3.34, "saddles_on_the_way": 2, "film's_change": {"furthest_move": "N by 3.49 Å", "move_over_0.5_Å": "2 N, 1 O and 2 Zn", "bonds_broken": "3 Zn–O", "bonds_made": "2 Zn–O"}, "saddle": {"its_unstable_mode_moves_most": "N", "bonds": ["N–N at 1.104 Å"], "its_anions": [{"atom": "N", "its_metals_(and_how_many_O_each_has)": "Zn at 2.43 Å (3 O)", "Bader_charge_e": -0.04}, {"atom": "N", "its_metals_(and_how_many_O_each_has)": "Zn at 2.19 Å (3 O)", "Bader_charge_e": -0.08}], "atoms_within_3.5_Å_of_the_moving_N_xyz": "N 0.00 0.00 0.00; N 0.68 0.59 -0.65; O -1.55 -0.57 -1.53; Zn 0.45 2.28 0.72; Ga 0.73 -2.37 0.50; O 0.65 -1.36 2.18; O 2.43 -1.43 0.33; Zn 2.23 -0.21 1.88; O 1.89 1.64 1.73; O -1.05 -2.84 0.35; O -1.33 2.75 0.99; O 1.06 -2.59 -1.57; In -0.17 -1.45 -2.90; Ga -2.53 0.86 -1.96; O 1.52 -0.24 -2.99; Zn -2.28 -2.35 -1.06", "imaginary_wavenumber_cm⁻¹": 146}, "end": {"it_is": "an N₂ molecule", "bonds": ["N–N at 1.101 Å"], "its_anions": [{"atom": "N", "its_metals_(and_how_many_O_each_has)": "Zn at 2.23 Å (3 O)", "Bader_charge_e": -0.1}, {"atom": "N", "its_metals_(and_how_many_O_each_has)": "none", "Bader_charge_e": -0.04}]}, "end_over_the_start_eV": {"r²SCAN": 1.74, "HSE06": 1.82, "DD-PBE0": 1.82, "HISS": 1.88}, "barrier_eV": {"r²SCAN": 1.9, "HSE06": 1.94, "DD-PBE0": 1.94, "HISS": 1.97}, "barrier's_range_across_methods": {"eV": 0.07, "percent_of_their_mean": 4}, "zero-point_change_eV": 0.02, "rates": {"100 °C": {"prefactor_THz": 5.0, "log10_of_the_rate_per_second": {"r²SCAN": -12.9, "HSE06": -13.4, "DD-PBE0": -13.5, "HISS": -13.9}, "range_in_decades": 0.9}, "250 °C": {"prefactor_THz": 5.6, "log10_of_the_rate_per_second": {"r²SCAN": -5.5, "HSE06": -5.9, "DD-PBE0": -5.9, "HISS": -6.2}, "range_in_decades": 0.7}, "400 °C": {"prefactor_THz": 5.8, "log10_of_the_rate_per_second": {"r²SCAN": -1.4, "HSE06": -1.7, "DD-PBE0": -1.7, "HISS": -2.0}, "range_in_decades": 0.5}}}], "barriers_of_the_other_hops_that_were_found,_in_r²SCAN_at_the_lower_cutoff_eV": [2.42, 3.04], "notes": ["At the start, relaxing in HSE06 led to another structure, with a move of 0.6 Å, so that has no value."]}], "note_on_the_runs": "A run of rough relaxations has up to four, with the time of all and the steps of the longest.", "run_times": ["rough r²SCAN relaxations of a search, in our DFT code, 3 runs (163 atoms): 750 to 920 s each on 4 vCPUs (AMD EPYC, Intel Xeon).", "rough r²SCAN bands, with their saddles and descents, in our DFT code, 15 runs (163 atoms): 497 to 7,245 s each on 4 vCPUs (AMD EPYC, Intel Xeon).", "r²SCAN saddle search and single point, in our DFT code (163 atoms): 206 s on 8 vCPUs (AMD EPYC).", "single points in HSE06, DD-PBE0, HISS, with the search for lower states, in our DFT code, 2 runs (163 atoms): 42 to 59 s each on one H100.", "HSE06 saddle search and single point, in our DFT code (163 atoms): 39 s on one H100.", "r²SCAN relaxation and single point, in our DFT code (163 atoms): 194 s on 8 vCPUs (AMD EPYC).", "HSE06 relaxation and single point, in our DFT code (163 atoms): 27 s on one H100.", "the whole cell's rough r²SCAN force constants, by finite differences, in our DFT code, 2 runs (163 atoms): 215 to 228 s each on one H100."]}